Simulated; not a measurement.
{"formula": "TiMn2B2", "space_group": "I4/mmm", "property": "magnetocrystalline anisotropy and orbital moments", "method": {"name": "r²SCAN with spin–orbit coupling, in the projected form, by second variation, summed by tetrahedra", "program": "dft", "known_error": "On 20 ferromagnetic metals in our tests, given their measured structures and orders, it had the measured easy direction for 16 and the anisotropy constant within a factor of two for 10, but another order can reverse its sign. r²SCAN has no unique form for spins that can tilt. On 60 random magnets with small cells, in the DFT code but with smearing, older PAW data and coarser k-meshes, the spin–orbit part in its multicollinear form, which we trust less, differed from the projected form's by a median of 21%, and had the other sign for 6. In the projected form, second variation came within 10% of self-consistent runs for 56 of the 58 of those that had both."}, "notes": ["In the calculated order, spins are opposed in all of the Mn–Mn pairs at 2.37 Å and in none at 3.35 Å. The real crystal's pattern can be another.", "The anisotropy is for 0 K, and includes the dipolar energy. We haven't tested the orbital moments against measurements.", "The remaining notes are on the crystal's structure and ground state.", "r²SCAN can give a metal moments that are too large, or that the real one lacks, and can choose the wrong order."], "values": {"anisotropy_constant_MJ_per_m3": -0.21, "anisotropy_energy_meV_per_magnetic_atom": -0.034, "easy_plane_at_right_angles_to": "c", "direction_is_clear_of_the_k_point_error": true, "orbital_moments_μB": {"spins along c": {"Mn": 0.014}, "spins along a": {"Mn": 0.014}}}, "structure": {"cell": {"a": 3.354, "c": 8.957}, "sites": [["Ti", "2a", 0, 0, 0], ["Mn", "4d", 0, 0.5, 0.25], ["B", "4e", 0, 0, 0.4035]], "relaxed_in": "r²SCAN", "starting_structure": "a guess, made by putting other elements into a known structure and scaling its cell"}, "ground_state": {"method": "r²SCAN", "program": "dft", "energy_above_hull_meV_per_atom": 213, "magnetic_order": "antiferromagnetic"}, "notes_on_the_results": {"notes": ["Spin–orbit coupling is added to the collinear state by second variation. In r²SCAN the spin moments within atomic spheres are Mn ±2.06 μB.", "The spins lie in the plane at right angles to c. Along c they cost 0.0336 meV per magnetic atom more, so K = −0.214 MJ/m³, to within about 0.036 from the k-points and how they are summed.", "In meV per magnetic atom, the energy along a less that along c is made of −0.071 from spin–orbit coupling in second variation with smearing, +0.000 from removing the smearing and +0.038 from the dipolar fields between the atoms (without a sample's shape). Half the change in each element's spin–orbit energy is Ti −0.003, Mn −0.069, B +0.000. That splits what two elements cause together equally between them, and would add up to the first part if second order were exact.", "Orbital moments are means over a site's atoms, projected on orthogonalised (Löwdin) atomic orbitals, in second variation, and positive where parallel to the atom's spin.", "The dipolar part is summed over the spin density of the run without spin–orbit coupling. It leaves out each atom's field on itself, taking an atom to be all the points that lie nearest to it.", "In its projected form, r²SCAN sees the spin density only along the direction that is being tested, so a tilt of the spins away from that direction has no exchange field.", "The finest k-mesh has 23,328 points. The directions' energies are summed on it by tetrahedra, which have no smearing but converge more slowly with the k-mesh. The density, the spin and orbital moments and the elements' shares have a Gaussian smearing of 0.1 eV. The PAW data and the cutoff, of 528 eV, are the defaults of the DFT code."]}, "run_times": {"this_property": ["r²SCAN single point (5 atoms, 864 k-points, spin-polarised): 14 s on 4 vCPUs (Intel Xeon).", "NumPy and SciPy, dipolar sum over the spin density: 2 s on 4 vCPUs (Intel Xeon).", "r²SCAN single point with force-theorem magnetic anisotropy, continued from the converged state, 2 runs (5 atoms, 864 k-points, spin-polarised): 1.8 min (6,912-point k-mesh for the non-self-consistent bands) and 4.1 min (23,328-point k-mesh for the non-self-consistent bands) on 4 vCPUs (Intel Xeon).", "Together these used 24 vCPU-minutes."]}}